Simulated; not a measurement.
{"formula": "La5AlSe4", "space_group": "I4/m", "property": "orbital make-up of the electronic states", "method": {"name": "r²SCAN+rVV10, with Löwdin's projections of the states", "program": "our DFT code", "known_error": "In our tests on 61 crystals, our DFT code and VASP agreed within 0.05 eV on a centre and 1 point on a share nine times in ten, but another choice of orbitals often changes a share by 10 to 60% of itself, and typically moves a centre by 0.1 eV, or by 0.3 for an early metal's d and 0.7 for a metal's p."}, "notes": ["Our DFT code projects the states on free atoms' orbitals, made orthogonal by Löwdin's method, and our own script averages over energy, so counts and shares are approximate.", "A shell's centre is the mean energy of the middle 80% of its filled states, over all its element's atoms, and its marks are the means around their 10% and 90% points. Its count includes its share of the bonds, so a formally empty shell has one too.", "Energies are from the Fermi level, and states are counted down to −12 eV, or −17 for La 5d, Al 3p and Se 4p. A shell may have gaps between its marks, so its centre is a mean and needn't be a level. Weight in a distant band can pull a mark far out, and the centre too.", "Densities of states are of both spins, and are converged to about 5%, except beside narrow peaks and in dips. Those at the Fermi level are averaged over about 0.1 eV, so beside a steep edge they take in its tail.", "The rest of the states lies in shells that aren't named, such as most elements' outer s, or in no orbital, as between the atoms. Most metals' empty p shells aren't projected on, so their neighbours' counts and shares take in part of that weight.", "The d shell of La is wide enough to take in part of the neighbours' states, so its weight in the filled states and at the Fermi level can be too high.", "The f shell of La is empty in the free atom, so its count is mixed in from other states, and its weight in the filled states and at the Fermi level depends much on the projection.", "These states are calculated without spin–orbit coupling, which would split Se 4p."], "structure": {"cell": {"a": 9.748, "c": 6.132}, "sites": [["La", "2a", 0, 0, 0], ["La", "8h", 0.1985, 0.3995, 0], ["Al", "2b", 0, 0, 0.5], ["Se", "8h", 0.1009, 0.6986, 0]], "relaxed_in": "r²SCAN+rVV10", "starting_structure": "a guess, made by putting other elements into a known structure and scaling its cell"}, "values": {"filled_shells": {"La 5d": {"electrons_per_atom": 2.1, "centre_eV": -2.76, "lower_mark_eV": null, "upper_mark_eV": -0.4}, "La 4f": {"electrons_per_atom": 0.2, "centre_eV": -2.21, "lower_mark_eV": -4.4, "upper_mark_eV": -0.2}, "Al 3p": {"electrons_per_atom": 2.2, "centre_eV": -0.87, "lower_mark_eV": -1.9, "upper_mark_eV": -0.4}, "Se 4p": {"electrons_per_atom": 4.5, "centre_eV": -4.18, "lower_mark_eV": -5.0, "upper_mark_eV": -3.6}}, "states_at_the_fermi_level_per_eV_per_atom": 0.41, "mean_states_per_eV_per_atom_in_ranges_from_the_fermi_level": {"−1.5 to 0 eV": 0.53, "−0.3 to 0 eV": 0.36, "0 to 0.3 eV": 0.49, "0 to 1.5 eV": 0.91}, "shares_at_the_fermi_level_percent": {"La 5d": 65, "La 4f": 14, "Al 3p": 11, "Se 4p": 5, "the rest": 5}, "states_at_the_fermi_level_per_eV_per_atom_of_its_element": {"La 5d": 0.53, "La 4f": 0.11, "Al 3p": 0.44, "Se 4p": 0.054}}, "ground_state": {"method": "r²SCAN+rVV10", "program": "our DFT code", "energy_above_hull_meV_per_atom": 34, "magnetic_order": "none"}, "notes_on_the_results": {"notes": ["Part of La 5d lies far down, among the s bands, which pull its lower mark down to −7.7 eV, so that isn't given as a value.", "Within 1.5 eV of the Fermi level the density of states, per eV and atom and averaged over about 0.1 eV, is highest (2.94) at the upper end of that range. Unaveraged, it is under 0.002, as in a gap or a very light band, from about −3.29 to −1.39 eV."]}, "run_times": {"this_property": ["Our DFT code, r²SCAN+rVV10 single point with density of states (10 atoms, 7×7×7 k-mesh, 13×13×13 k-mesh for the density of states): 67 s on 16 vCPUs (Intel Xeon)."]}}